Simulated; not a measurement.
{"material": "R-3m KNdTe₂(10-11) on Pnma La₂S₃(101)", "family": "junctions of semiconductors and insulators", "design": {"substrate": "La2S3", "film": "KNdTe2", "fit": 1}, "method": "Our DFT code. r²SCAN+rVV10 with PAW at 480 eV and a dipole correction, on two stoichiometric slabs that meet at one interface, in vacuum. A metal's slab is about 12 Å thick, and another's about 18 to 22 Å, or less in the densest crystals. The learned potential PET-MAD, with D3, thins the strained film, relaxes each slab's far face, and searches the placings of a few stored endings. It moves a magnetic metal, and some other magnets, only as a whole, and those thin as a usual metal does. For up to three pairs of endings, DFT then relaxes up to 6 Å on each side of the interface, with the rest of the film rigid, and the same atoms of each slab alone. The values are those of the pair with the highest work of separation less the cost of its two cuts, which is the potential's less what the bare slabs gain in DFT. Band edges are the unstrained bulk crystals' in HSE06, plus spin–orbit shifts from r²SCAN in VASP where an element is as heavy as Cu (in a magnet, only with Se, Br, Te or I). They are lined up by the atoms' potentials in each slab's middle, and followed to the interface along any field there. Where a metal's carriers enter r²SCAN's own bands, they are read just behind the relaxed atoms. The crystals were relaxed once beforehand in VASP's r²SCAN+rVV10, and PET-MAD ranked their faces.", "check_against_measurements": {"summary": "The valence offsets were compared with published measurements on 103 pairs, whatever face was measured, and the conduction offsets on 40, many of them derived from measured gaps. They were 0.91 and 0.93 eV off (root mean square). Half of the valence offsets were within 0.38 eV, but 19 missed by over 1 eV, and the worst by 3.9 eV. Sorted afterwards, those with a face that is said to be made neutral by a partly filled plane, or with a warning of a field, did no better than predicting no change, and those with a gap of over 6 eV were about 1.2 eV off. The work and the dipole are unchecked. About a fifth of the library was added after this comparison: most of its magnets, ordered alloys and semimetals, every crystal of over 24 atoms, and those with Pr, Nd or a noble gas.", "properties": {"valence offset": {"bar": "missed, with a mean error in a change of 0.92 eV, against a bar of 0.35 and 1.76 for predicting no change", "least_change_taken_as_resolved": "0.95 eV"}, "conduction offset": {"bar": "missed, with a mean error in a change of 0.70 eV, against a bar of 0.35 and 1.42 for predicting no change", "least_change_taken_as_resolved": "0.95 eV"}}}, "no_result": "The band edges of bulk La₂S₃ couldn't be calculated, so no DFT was run on the interface. The electrons did not reach self-consistency.", "run_times": ["r²SCAN+rVV10 potentials and edges of a bulk crystal in our DFT code, 2 runs (4 to 20 atoms): 5 to 9 s each on 16 vCPUs (AMD EPYC).", "HSE06 band edges of a bulk crystal in our DFT code (20 atoms): 6 s on 60 vCPUs (AMD EPYC).", "HSE06 band edges of a bulk crystal in our DFT code (4 atoms): 37 s on 16 vCPUs (AMD EPYC).", "structure search with the learned potential PET-MAD and D3 (256 atoms): 442 s on 16 vCPUs (AMD EPYC)."]}